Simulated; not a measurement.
{"property": "local vibrational modes of a defect", "host": "β-Si₃N₄", "formula": "Si3N4", "defect": "B on a site of Si paired with P on a site of Si", "symbol": "B_Si–P_Si", "charge": "0", "space_group_of_the_host": "P6_3/m", "series": ["Local modes of B on a site of Si paired with another defect, in β-Si₃N₄", "Local modes of B_Si–P_Si in β-Si₃N₄, by charge", "Local modes of B_Si–P_Si(0) across hosts"], "method": "Every value is calculated by DFT, and not measured, in the plane-wave PAW program VASP 6.6.1, and is in the meta-GGA r²SCAN unless it's under another method's name. The cell has 84 sites, on the lattice of r²SCAN in our DFT code, with one mean-value k-point, a cutoff of 500 eV and the PAW files B_GW, N_GW_new, P_GW and Si. Each run began with a rough one in PBEsol. The form and spin that it starts from were the lowest at this charge in HSE06, in a search of many sites, shapes and spins in our DFT code, on an earlier build, in which this charge is stable for some Fermi levels. That leaves out states whose carrier spreads into the host's bands. Such a search misses a lower form in about 4% of cases. r²SCAN relaxed that start, and moved each light atom (P#2 and B#1) by ±0.02 Å along three axes. The other force constants began as the perfect supercell's in r²SCAN, with guessed springs for new bonds. Those that a local mode needs were then calculated, by further moves along it, until at least 95% of it lay along calculated moves. That analysis is by our own code. To compare methods, the screened hybrid HSE06 and the GGAs PBEsol and RPBE were each set to relax the defect in that cell, and to move it there along the highest of those modes, up to three (only the highest of a degenerate set), allowing for a small change in their shape. All keep that one lattice. Each method's own would change its values. There is no dispersion term, spin–orbit coupling, temperature or zero-point expansion of the lattice.", "lab_check": "For modes of heavier atoms, r²SCAN passed a check against 45 measured lines in semiconductors, with none in an oxide. It found no mode for one. Its harmonic values of the rest were 2.0% off on average and 9% at worst, and its changes between defects in one host were 8% off, with the right sign in 269 of the 270 that were over 3%. HSE06 was about 2% off, and PBEsol and RPBE 3 to 4% too low. Over both H and heavier atoms, 45 isotope shifts were 4.6% off. Most of the measured lines were read in abstracts, reviews and tables, and no mode in a gap of the host's bands was among them.", "known_error": "In 95 defects in oxides, nitrides and other crystals with wide gaps, a cell of about twice this size changed local modes by 0.5% on average and 2.6% at most, but for one that relaxed otherwise. A 2×2×2 k-mesh changed those of about 120 defects by 0.2% on average and 3% at most. Harder PAW files at 950 eV changed 115 defects' modes by 0.5% on average and 7% at most. Moving every atom changed three defects' by at most 0.2%. A mode near a band's edge can count as local in one cell and not in another, and one can be missed if it's weakly localised, above all in a gap, or if it lies mostly on a displaced neighbour. Under 1,000 cm⁻¹ HSE06's values, which come from its forces, are now and then rough. ", "definitions": "A local mode here lies outside the perfect crystal's phonon bands (over 1% above their top, or in a gap and 2.5% clear of them), and has at least 30% of its kinetic energy on the light atoms and their neighbours. The defect's other atoms may have modes of their own, which are given apart, and only where they were calculated and lie over 2% above the bands. The point group is that of the atoms within about 3 Å of the defect, to 0.05 Å. Modes that it makes degenerate are given as one, at their mean, since the cell's shape and its k-points can split them, and can lower the point group too. Wavenumbers are harmonic unless they're called anharmonic, and are for each element's commonest isotope. Whether a mode shows in infrared absorption or Raman scattering isn't calculated. A light atom's force constants and own wavenumbers are with every other atom held, along its three principal axes, and aren't lines of a spectrum. Its quartiles are those of the wavenumbers among which its kinetic energy along that axis is shared once all atoms move. Inside the host's bands these are rough, since they rest mostly on the perfect crystal's force constants, and are no sharp lines. A small v is a vacancy.", "notes": ["PBEsol has no value for a mode that may mix strongly with others in that method, or that it found unstable."], "structure_in_r²SCAN": {"shape": "One B lies on a 4-fold site of Si, with 4 N at 1.56 to 1.78 Å. One P lies on a 4-fold site of Si, with 4 N at 1.63 to 1.69 Å. Those two atoms are 2.89 Å apart.", "point_group": "C1", "atoms_Å": {"B#1": "0.000 0.000 0.000", "P#2": "-0.001 0.078 -2.891", "N#3": "1.289 -0.886 -0.043", "N#4": "-1.307 -0.893 -0.036", "N#5": "-0.025 0.956 1.299", "N#6": "-0.028 0.945 -1.505", "N#7": "1.325 -0.928 -2.952", "N#8": "-1.351 -0.901 -2.952", "N#9": "-0.018 0.995 -4.310", "Si#10": "0.006 0.083 2.799", "N#11": "-0.036 1.037 4.283", "Si#12": "-0.215 2.673 1.369"}, "largest_force_left_eV/Å": 0.01}, "electrons_in_r²SCAN": {"net_spin_μB": 0, "least_gap_within_one_spin_at_the_k_point_eV": 5.09, "energies_of_other_net_spins_above_it_unrelaxed_eV": {"2 μB": 5.15}}, "top_of_the_host's_phonon_bands_in_r²SCAN": "1121 cm⁻¹, from the force constants of a perfect cell of 168 sites. Those lack the long-range field of the longest longitudinal optical waves, which may lie higher, or in a gap. Without that field a gap among the optical bands can also close, and a mode in it then isn't listed.", "local_modes": [{"r²SCAN_wavenumber_cm⁻¹": 832, "degeneracy": 1, "lies": "in the gap between the host's phonon bands, from 735 to 854 cm⁻¹", "motion": "It's mostly a motion of other atoms, with under a tenth of its kinetic energy on P#2 and B#1.", "shares_of_its_kinetic_energy": {"N#11": 0.22, "N#3": 0.13, "N#4": 0.06, "B#1": 0.05, "N#8": 0.03, "Si#10": 0.02}, "moves_for_a_longest_of_1": {"B#1": "-0.53 0.00 0.04", "P#2": "0.01 -0.05 -0.12", "N#3": "0.65 -0.39 -0.01", "N#4": "0.43 0.30 -0.08", "N#5": "0.01 -0.08 0.23", "N#6": "-0.03 0.05 -0.05", "N#7": "0.15 0.23 0.04", "N#8": "-0.03 0.01 0.34", "N#9": "0.00 0.13 0.26", "Si#10": "0.04 0.19 0.12", "N#11": "0.02 -0.18 -0.98", "Si#12": "0.04 0.02 -0.13"}, "changes_of_bonds_with_those_moves": {"P#2–N#6": 0.11, "P#2–N#9": -0.22, "B#1–N#3": 1.2, "B#1–N#4": -0.95, "B#1–N#5": 0.1}, "isotopes_in_r²SCAN": [{"change": "¹⁰B in place of ¹¹B at B#1", "no_value": "It then mixes with other modes, or no longer counts as local."}], "by_method_cm⁻¹": {"r²SCAN": 832, "HSE06": 837, "RPBE": 835}, "methods'_range_as_%_of_their_mean": 0.6}, {"r²SCAN_wavenumber_cm⁻¹": 817, "degeneracy": 1, "lies": "in the gap between the host's phonon bands, from 735 to 854 cm⁻¹", "motion": "It's mostly a motion of other atoms, with under a tenth of its kinetic energy on P#2 and B#1.", "shares_of_its_kinetic_energy": {"N#9": 0.39, "P#2": 0.09, "N#8": 0.07, "N#7": 0.03, "N#4": 0.03}, "moves_for_a_longest_of_1": {"B#1": "-0.12 -0.02 -0.10", "P#2": "-0.04 -0.16 0.27", "N#4": "0.16 0.09 -0.21", "N#6": "0.03 0.00 0.08", "N#7": "0.00 0.29 -0.03", "N#8": "0.18 0.10 -0.36", "N#9": "0.00 0.06 -1.00", "Si#10": "-0.01 0.03 0.04", "N#11": "0.01 -0.03 -0.18"}, "changes_of_bonds_with_those_moves": {"P#2–N#7": -0.22, "P#2–N#8": -0.31, "P#2–N#9": 1.18, "B#1–N#4": -0.29, "B#1–N#6": -0.15}, "isotopes_in_r²SCAN": [{"change": "¹⁵N in place of ¹⁴N at N#9", "wavenumber_cm⁻¹": 800, "shift_cm⁻¹": -17.0}], "by_method_cm⁻¹": {"r²SCAN": 817, "HSE06": 824, "PBEsol": 817, "RPBE": 819}, "methods'_range_as_%_of_their_mean": 0.9}, {"r²SCAN_wavenumber_cm⁻¹": 815, "degeneracy": 1, "lies": "in the gap between the host's phonon bands, from 735 to 854 cm⁻¹", "motion": "It's mostly a motion of other atoms, with under a tenth of its kinetic energy on P#2 and B#1.", "shares_of_its_kinetic_energy": {"N#8": 0.28, "N#9": 0.28, "N#4": 0.03, "N#6": 0.03, "B#1": 0.02}, "moves_for_a_longest_of_1": {"B#1": "0.28 0.09 0.04", "P#2": "-0.06 0.04 -0.14", "N#3": "0.13 -0.04 -0.03", "N#4": "-0.23 -0.10 0.17", "N#5": "-0.04 0.01 0.11", "N#6": "-0.05 -0.03 0.30", "N#7": "0.05 0.06 0.00", "N#8": "0.03 0.00 1.00", "N#9": "0.15 -0.72 -0.67", "Si#10": "0.00 0.02 -0.07", "Si#12": "0.00 -0.03 0.05"}, "changes_of_bonds_with_those_moves": {"P#2–N#6": 0.34, "B#1–N#4": 0.53, "B#1–N#6": -0.27}, "by_method_cm⁻¹": {"r²SCAN": 815, "HSE06": 818, "PBEsol": 806, "RPBE": 813}, "methods'_range_as_%_of_their_mean": 1.4}, {"r²SCAN_wavenumber_cm⁻¹": 786, "degeneracy": 1, "lies": "in the gap between the host's phonon bands, from 735 to 854 cm⁻¹", "motion": "It's mostly a motion of other atoms, with under a tenth of its kinetic energy on P#2 and B#1.", "shares_of_its_kinetic_energy": {"N#5": 0.49, "Si#10": 0.13, "Si#12": 0.08, "N#3": 0.05, "N#4": 0.05, "B#1": 0.04}, "moves_for_a_longest_of_1": {"B#1": "0.01 -0.22 -0.22", "N#3": "-0.18 0.25 -0.01", "N#4": "0.29 0.12 -0.03", "N#5": "-0.03 0.37 0.93", "N#6": "-0.01 0.11 -0.07", "N#7": "-0.06 0.05 -0.02", "N#8": "-0.04 -0.03 0.05", "Si#10": "0.02 0.06 -0.36", "N#11": "0.01 -0.05 0.15", "Si#12": "0.03 -0.23 -0.17"}, "changes_of_bonds_with_those_moves": {"P#2–N#7": -0.12, "B#1–N#3": -0.43, "B#1–N#4": -0.42, "B#1–N#5": 1.27}, "isotopes_in_r²SCAN": [{"change": "¹⁰B in place of ¹¹B at B#1", "wavenumber_cm⁻¹": 788, "shift_cm⁻¹": 2.6}, {"change": "¹⁵N in place of ¹⁴N at N#5", "wavenumber_cm⁻¹": 773, "shift_cm⁻¹": -12.5}]}, {"r²SCAN_wavenumber_cm⁻¹": 766, "degeneracy": 1, "lies": "in the gap between the host's phonon bands, from 735 to 854 cm⁻¹, but so near them that the longest longitudinal optical waves, which the cell lacks, may reach it", "shares_of_its_kinetic_energy": {"B#1": 0.26, "N#6": 0.12, "P#2": 0.07, "N#4": 0.04, "Si#10": 0.03, "N#3": 0.02, "N#8": 0.02}, "moves_for_a_longest_of_1": {"B#1": "-0.78 0.30 0.56", "P#2": "-0.09 -0.06 -0.29", "N#3": "-0.18 0.00 -0.17", "N#4": "-0.12 -0.25 0.24", "N#5": "0.15 0.11 0.15", "N#6": "0.25 -0.29 0.46", "N#7": "0.01 -0.05 0.13", "N#8": "0.04 -0.03 -0.24", "N#9": "0.01 0.15 -0.11", "Si#10": "-0.06 0.10 -0.16", "N#11": "0.04 0.01 -0.06", "Si#12": "-0.02 -0.15 -0.04"}, "changes_of_bonds_with_those_moves": {"P#2–N#6": 0.51, "P#2–N#8": -0.12, "B#1–N#3": 0.68, "B#1–N#4": -0.23, "B#1–N#5": -0.45, "B#1–N#6": -0.25}, "direction_of_B#1's_move": "56° from the c axis", "isotopes_in_r²SCAN": [{"change": "¹⁰B in place of ¹¹B at B#1", "wavenumber_cm⁻¹": 776, "shift_cm⁻¹": 9.8}]}, {"r²SCAN_wavenumber_cm⁻¹": 755, "degeneracy": 1, "lies": "in the gap between the host's phonon bands, from 735 to 854 cm⁻¹, but so near them that the longest longitudinal optical waves, which the cell lacks, may reach it", "shares_of_its_kinetic_energy": {"B#1": 0.22, "N#6": 0.13, "N#8": 0.09, "P#2": 0.05, "N#3": 0.03, "Si#10": 0.03, "N#5": 0.03}, "moves_for_a_longest_of_1": {"B#1": "0.84 -0.02 0.54", "P#2": "0.07 -0.06 -0.26", "N#3": "0.25 -0.10 -0.18", "N#4": "-0.04 0.18 0.14", "N#5": "-0.24 -0.08 0.17", "N#6": "-0.08 -0.48 0.46", "N#7": "0.02 -0.10 0.10", "N#8": "-0.11 0.03 -0.54", "N#9": "-0.10 0.10 -0.03", "Si#10": "0.10 0.06 -0.20", "N#11": "-0.04 -0.04 -0.09", "Si#12": "0.07 0.00 0.01"}, "changes_of_bonds_with_those_moves": {"P#2–N#6": 0.39, "P#2–N#8": 0.11, "P#2–N#9": -0.11, "B#1–N#3": -0.43, "B#1–N#4": 0.62, "B#1–N#5": -0.32, "B#1–N#6": -0.16}, "direction_of_B#1's_move": "57° from the c axis", "isotopes_in_r²SCAN": [{"change": "¹⁰B in place of ¹¹B at B#1", "wavenumber_cm⁻¹": 764, "shift_cm⁻¹": 9.0}]}], "light_atoms_in_r²SCAN": [{"atom": "P#2", "neighbours_Å": {"N#6": 1.635, "N#7": 1.666, "N#8": 1.669, "N#9": 1.69}, "principal_axes": [{"axis": "-0.01 0.64 0.77", "force_constant_eV/Å²": 49.4, "own_wavenumber_cm⁻¹": 659, "quartiles_cm⁻¹": [360, 530, 820]}, {"axis": "0.37 0.71 -0.59", "force_constant_eV/Å²": 41.3, "own_wavenumber_cm⁻¹": 602, "quartiles_cm⁻¹": [360, 500, 700]}, {"axis": "0.93 -0.28 0.24", "force_constant_eV/Å²": 40.0, "own_wavenumber_cm⁻¹": 593, "quartiles_cm⁻¹": [330, 580, 680]}]}, {"atom": "B#1", "neighbours_Å": {"N#3": 1.565, "N#4": 1.583, "N#5": 1.613, "N#6": 1.777}, "principal_axes": [{"axis": "0.99 -0.10 -0.09", "force_constant_eV/Å²": 21.9, "own_wavenumber_cm⁻¹": 735, "quartiles_cm⁻¹": [630, 760, 830]}, {"axis": "0.13 0.86 0.50", "force_constant_eV/Å²": 21.4, "own_wavenumber_cm⁻¹": 728, "quartiles_cm⁻¹": [630, 740, 760]}, {"axis": "0.03 -0.50 0.86", "force_constant_eV/Å²": 13.5, "own_wavenumber_cm⁻¹": 577, "quartiles_cm⁻¹": [400, 530, 620]}]}], "bonds_by_method_Å": {"mean from P#2 to N#6, N#7, N#8 and N#9": {"r²SCAN": 1.665, "HSE06": 1.665, "PBEsol": 1.668, "RPBE": 1.671}, "mean from B#1 to N#3, N#4 and N#5": {"r²SCAN": 1.587, "HSE06": 1.589, "PBEsol": 1.584, "RPBE": 1.586}}, "host_crystal": {"primitive_cell_Å": ["0.0000 0.0000 -2.9061", "3.8027 -6.5865 0.0000", "-7.6055 0.0000 0.0000"], "supercell_matrices": {"84 sites": [[2, 1, 0], [2, -1, -1], [-2, 0, -1]]}}, "run_times": ["r²SCAN relaxation, force constants and local modes, in VASP, in the small cell (84 atoms): 4,004 s on 16 vCPUs (AMD EPYC).", "HSE06 relaxation and displacements, in VASP, in the small cell (84 atoms): 1,854 s on 16 vCPUs (AMD EPYC).", "PBEsol relaxation and displacements, in VASP, in the small cell (84 atoms): 357 s on 16 vCPUs (AMD EPYC).", "RPBE relaxation and displacements, in VASP, in the small cell (84 atoms): 363 s on 16 vCPUs (AMD EPYC).", "r²SCAN single point at another spin, in VASP, in the small cell (84 atoms): 194 s on 16 vCPUs (AMD EPYC)."]}